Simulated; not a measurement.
{"formula": "RaH2", "space_group": "P6_3/mmc", "property": "effective masses", "method": {"name": "r²SCAN without spin–orbit coupling or phonons, as the bare bands' conductivity masses, averaged over each edge's carriers at 300 K", "program": "The DFT code and BoltzTraP2 26.3.1", "known_error": "In our tests against HSE06 with spin–orbit coupling, r²SCAN's mean masses were 8% off for the electrons of 12 semiconductors and 13% off for the holes of nine, which were mostly too light."}, "notes": ["A carrier's mass is the harmonic mean over directions.", "The distance to the next band is the least at one k-point, among the states within 0.1 eV of the edge.", "The remaining notes are on the crystal's structure and ground state.", "Nearly all the compounds of Ra from which the hull is built are copies of like elements' compounds, so a missing competing phase is likelier than usual.", "The gap in r²SCAN is typically 20 to 30% too narrow, by our tests."], "caution": "The crystal's structure or ground state is in some doubt; see the notes after the results.", "structure": {"cell": {"a": 4.604, "c": 6.198}, "sites": [["Ra", "2c", "1/3", "2/3", 0.25], ["H", "2a", 0, 0, 0], ["H", "2d", "1/3", "2/3", 0.75]], "relaxed_in": "r²SCAN", "starting_structure": "a guess, made by putting other elements into another crystal's structure, with its cell estimated from like compounds, by learned potentials and a fit to DFT's volumes"}, "values": {"electron_mass_mₑ": 0.36, "electron_masses_by_direction_mₑ": {"in the ab plane": 0.43, "along c": 0.27}, "electron_density_of_states_mass_mₑ": 0.92, "effective_density_of_conduction_states_at_300_K_per_cm3": 2.2e+19, "conduction_bottom_at": "H", "distance_to_the_next_conduction_band_eV": 0.0, "hole_mass_mₑ": 0.64, "hole_masses_by_direction_mₑ": {"in the ab plane": 0.49, "along c": 1.6}, "hole_density_of_states_mass_mₑ": 1.4, "effective_density_of_valence_states_at_300_K_per_cm3": 4.1e+19, "valence_top_at": "Γ", "distance_to_the_next_valence_band_eV": 0.0}, "ground_state": {"method": "r²SCAN", "program": "dft", "energy_above_hull_meV_per_atom": 21, "magnetic_order": "none"}, "notes_on_the_results": {"notes": ["Two bands meet at the conduction bottom, to within 5 meV.", "Two bands meet at the valence top, to within 5 meV.", "The remaining notes are on the crystal's structure and ground state.", "The crystal lies 21 meV per atom above another structure of this formula, one built by analogy with a form of BaH₂, in space group Pnma."]}, "run_times": {"this_property": ["r²SCAN single point with band energies, 7 runs (6 atoms, 100 k-points): from 5 s (bands at 1 k-point) to 25 s (bands at 320 k-points) on 4 vCPUs (Intel Xeon), summing to 88 s.", "BoltzTraP2, band interpolation and Boltzmann transport (6 atoms, 4 bands, 323 irreducible k-points): 26 s on 4 vCPUs (AMD EPYC).", "Together these used 7.6 vCPU-minutes."]}}